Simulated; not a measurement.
{"film": "amorphous In–Si oxide (In:Si = 5:1)", "defect": "an oxygen vacancy", "series": "Oxygen vacancies in amorphous In–Si oxide (In:Si = 5:1), from site to site", "method": "Plane-wave PAW DFT in our DFT code, at the one k-point (¼, ¼, ¼) and at the film's own fixed lattice. r²SCAN found the structures, with the middle of a smooth cutoff at 330 eV in the searches and then at 540 eV. HSE06, DD-PBE0 and HISS are single points at those structures, at 510 eV. DD-PBE0 has 1/ε∞ = 0.274 of exact exchange, by the film's calculated ε∞, and HISS is a double range-separated hybrid. An even number of electrons was relaxed without spin, and then tested for a lower magnetic state in r²SCAN, but in the hybrids only at saddles with a narrow gap. \"HSE06, relaxed\" is no single point, but has each structure converged again in HSE06. At each charge DFT relaxed starting structures about the site, and for a full shell that stayed there a learned potential proposed more. The lowest form at the site was taken, which needn't be the lowest in the cell. Where hops were searched, it then settled, step by step, into any lower minimum that it reaches with its electrons kept, either over less than 0.2 eV or, if that minimum is no hop away, by a way no higher than its lowest hop. Values are for the settled form unless they say otherwise. A vacancy lies at that O site of the perfect film which is left over when all O are matched to those by the least movement, so it can move while trapped electrons stay on some of the same metals. An ionised one often settles at another site, and its main level then includes that move. Annealing, which wasn't done, would let an ionised one find lower sites and the glass close up further about it, and so raise its levels. Where no other start held two electrons, some moved metals or an O by 1 to 3 Å to make room for them, and how fast such a form arises is unknown. A hop moves an O or H by over 1.5 Å to another site, or changes what an H is bonded to. It keeps any trapped electrons at every minimum and saddle on its way, and in r²SCAN has a barrier back of at least 0.15 eV. Its barrier is r²SCAN's highest saddle over the start, with no zero-point energy or correction for images. Where it has several, those within 0.1 eV of that one were tested too, and some lower ones, as where its prefactor is large. Its rate adds the waiting time over any of them that lengthens the wait by a quarter or more in some method. An untested one may still be the slowest. A rate is along that one way, and counts no time in any minimum but the start. A hop's end may fall further. A single hop may be undone, so these aren't the activation energies of diffusion. Climbing-image nudged elastic bands (NEBs) ran towards the likeliest neighbouring minima. A saddle was sought at each hump, and any that converged was relaxed down both sides, until saddles, or NEBs with no hump, joined the two ends, or a few rounds had run. The lowest hops found are given, with each sort of end in turn. Rates are from harmonic transition-state theory with quantum modes and no thermal expansion, times Skodje and Truhlar's tunnelling factor for a parabolic barrier. A prefactor is one saddle's rate divided by exp(−barrier/kT), so it includes the zero-point energy, which the barrier leaves out. Every method's rate has r²SCAN's prefactor, in which any other mode within 15 cm⁻¹ of zero counts as 15. The modes are the whole cell's, at the lower cutoff. Structures and charges are r²SCAN's. A metal counts as bonded to O and to H within 2.65 and 2.45 Å for In and 2.15 and 1.95 Å for Si. A bond to O is broken or made if it passes that by 0.15 Å on both sides. Coordinates are in Å from the O, the vacant site, the H or the middle of two H.", "film's_making": "The film is modelled by 6 cubic and periodic cells of 155 atoms, with no surface and no hydrogen of their own. They're fully oxidised (In at +3, Si at +4), so no cation dopes them, and they have no carriers. A learned potential cooled each from a melt, at 30 K/ps from 1,900 to 700 K, at no pressure. Its cations began mixed at random, and cells so small can't show whether they would separate. r²SCAN relaxed the cells to zero pressure, though a cube keeps a shear stress, mostly of 1 to 2 GPa, and aged them: it put a vacancy (neutral, and +2) or a proton at each O, or a hydride beside each metal atom, relaxed, undid that and relaxed again, and kept forms that were over 0.04 eV lower with no O–O or metal–metal bond. A wider search can still find lower ones. A sputtered or ALD film isn't made so, and its structure may differ.", "known_errors": "A random sample of defects was repeated, across some tens of amorphous oxides of In or Sn with various other cations. At the same structures, 55 r²SCAN barriers differed in VASP by 0.04 eV (root mean square; 5% of their mean). Against the RPA at the same structures, 227 barriers differed by 14% of their mean in r²SCAN, 8% in HSE06, 7% in DD-PBE0 and 18% in HISS (root mean squares). On average r²SCAN's were 7% lower, and HISS's 7% higher. The following tests are of the same methods in amorphous In–Ga–Zn oxides, and not in this film. At 34 sites r²SCAN's search was repeated with twice the effort and another seed. Of their 50 lowest barriers, 37 stayed within 0.05 eV. The rest moved by a median of 24%, and three several-fold, mostly as the defect began in another form. At the full cutoff and with opposite finite differences, 12 hops' r²SCAN prefactors moved by 0.08 of a decade (root mean square; 20%), but the harmonic approximation itself wasn't tested. Converged again in cells eight times as large, in r²SCAN at the lower cutoff, 61 barriers moved by 0.10 eV (root mean square; 12% of their mean), and most where the defect rearranges the film widely. Nine more had saddles whose filled level lay over r²SCAN's conduction edge or within 0.3 eV of it, and at least four of those ionised. Even with their electrons kept at the defect, the nine fell by 25% on average (17% in HSE06 at those structures), and two by over 75%. ", "lab_check": "Nothing that this method gives for defects in this film has been checked against measurements. Against six measured amorphous oxides with Sn or Mg, HSE06's gaps were on average 31% too narrow, and HISS's and DD-PBE0's 12 and 15% off (root mean squares). What follows is of the same method in oxides of In, Ga and Zn alone. We found no measured barrier or rate that is known to be this defect's, so these values are unchecked. Models of films' anneals and transistors' drift that were built on like calculations have missed their tests against measurements.", "cell": {"atoms": "In50 Si10 O95", "side_Å": 12.66, "film's_density_g/cm³": 6.14}, "site": "cell 4, site 66 (In3), an O that was chosen at random, apart from its cell's others", "charges": [{"charge": "+2", "start": {"vacant_O_site_in_the_perfect_film": {"its_metals_(and_how_many_O_each_has)": "In at 2.05 Å (6 O), In at 2.05 Å (6 O), In at 2.14 Å (6 O)", "Bader_charge_e": -1.27, "electron's_potential_energy_over_the_mean_at_O_eV": 0.76}}, "search": "13 relaxations at neighbouring places, 21 NEBs and 17 saddles", "hops": [{"hop": "the vacancy moves", "saddles_on_the_way": 1, "at_the_highest": "a rearrangement on the way", "film's_change": {"furthest_move": "O by 1.54 Å", "move_over_0.5_Å": "2 O and 1 In", "bonds_broken": "4 In–O", "bonds_made": "5 In–O"}, "saddle": {"its_unstable_mode_moves_most": "O", "moving_O's_metals": "In at 2.00 Å (5 O), In at 2.13 Å (6 O)", "atoms_within_3.5_Å_of_the_moving_O_xyz": "O 0.00 0.00 0.00; In -1.45 0.68 1.20; In -0.21 -1.66 -1.33; O 0.86 -0.07 -2.58; In -0.89 1.21 -2.45; O 2.81 0.52 -0.73; O -1.38 -1.21 2.34; O -1.88 -0.61 -2.26; Si 2.31 -0.50 -1.87; In 0.77 -1.67 2.39; O -0.07 1.27 2.83; In 1.97 2.39 -0.49; O 1.95 -2.02 -1.42; O -1.67 -2.90 -0.43; O -3.40 0.26 0.06; O 0.69 2.60 -2.14; O 2.03 2.34 1.55", "imaginary_wavenumber_cm⁻¹": 129}, "end": {"metals_about_the_emptied_site": "In3"}, "end_over_the_start_eV": {"r²SCAN": 0.04, "HSE06": 0.04, "DD-PBE0": 0.04, "HISS": 0.07, "HSE06, relaxed": 0.03}, "barrier_eV": {"r²SCAN": 0.31, "HSE06": 0.34, "DD-PBE0": 0.35, "HISS": 0.4, "HSE06, relaxed": 0.34}, "barrier's_range_across_methods": {"eV": 0.09, "percent_of_their_mean": 27}, "zero-point_change_eV": -0.02, "rates": {"100 °C": {"prefactor_THz": 4.2, "log10_of_the_rate_per_second": {"r²SCAN": 8.4, "HSE06": 8.0, "DD-PBE0": 7.9, "HISS": 7.2, "HSE06, relaxed": 8.1}, "range_in_decades": 1.3}, "250 °C": {"prefactor_THz": 3.8, "log10_of_the_rate_per_second": {"r²SCAN": 9.6, "HSE06": 9.3, "DD-PBE0": 9.2, "HISS": 8.7, "HSE06, relaxed": 9.4}, "range_in_decades": 0.9}, "400 °C": {"prefactor_THz": 3.7, "log10_of_the_rate_per_second": {"r²SCAN": 10.2, "HSE06": 10.0, "DD-PBE0": 10.0, "HISS": 9.5, "HSE06, relaxed": 10.1}, "range_in_decades": 0.7}}}, {"hop": "the vacancy moves", "saddles_on_the_way": 1, "film's_change": {"furthest_move": "O by 1.84 Å", "move_over_0.5_Å": "3 O and 1 In", "bonds_broken": "3 In–O", "bonds_made": "4 In–O"}, "saddle": {"its_unstable_mode_moves_most": "O", "moving_O's_metals": "In at 2.02 Å (5 O), In at 2.27 Å (6 O), In at 2.52 Å (6 O)", "atoms_within_3.5_Å_of_the_moving_O_xyz": "O 0.00 0.00 0.00; In 0.84 0.07 -1.84; In -0.51 2.09 0.73; In 1.51 -0.12 2.01; O -0.52 0.58 2.41; In -2.49 0.10 -1.30; O 0.72 2.70 -0.78; O -0.92 1.01 -2.68; O 1.17 -2.24 1.91; O -2.50 1.95 -0.36; O -1.97 -1.76 1.81; Si -1.87 -0.33 2.60; In -0.53 -3.03 0.97; O -0.14 -3.35 -0.99", "imaginary_wavenumber_cm⁻¹": 149}, "end": {"metals_about_the_emptied_site": "In4"}, "end_over_the_start_eV": {"r²SCAN": 0.54, "HSE06": 0.5, "DD-PBE0": 0.49, "HISS": 0.46, "HSE06, relaxed": 0.49}, "barrier_eV": {"r²SCAN": 0.75, "HSE06": 0.84, "DD-PBE0": 0.85, "HISS": 0.95, "HSE06, relaxed": 0.84}, "barrier's_range_across_methods": {"eV": 0.2, "percent_of_their_mean": 24}, "zero-point_change_eV": -0.04, "rates": {"100 °C": {"prefactor_THz": 38.0, "log10_of_the_rate_per_second": {"r²SCAN": 3.5, "HSE06": 2.2, "DD-PBE0": 2.1, "HISS": 0.8, "HSE06, relaxed": 2.3}, "range_in_decades": 2.7}, "250 °C": {"prefactor_THz": 35.0, "log10_of_the_rate_per_second": {"r²SCAN": 6.3, "HSE06": 5.5, "DD-PBE0": 5.3, "HISS": 4.4, "HSE06, relaxed": 5.5}, "range_in_decades": 1.9}, "400 °C": {"prefactor_THz": 33.0, "log10_of_the_rate_per_second": {"r²SCAN": 7.9, "HSE06": 7.2, "DD-PBE0": 7.1, "HISS": 6.4, "HSE06, relaxed": 7.3}, "range_in_decades": 1.5}}}, {"hop": "the vacancy moves", "saddles_on_the_way": 3, "film's_change": {"furthest_move": "O by 2.64 Å", "move_over_0.5_Å": "10 O, 2 In and 1 Si", "bonds_broken": "8 In–O and 1 Si–O", "bonds_made": "8 In–O and 1 Si–O"}, "saddle": {"its_unstable_mode_moves_most": "O", "moving_O's_metals": "Si at 1.62 Å (4 O), Si at 1.74 Å (5 O), In at 2.63 Å (6 O)", "atoms_within_3.5_Å_of_the_moving_O_xyz": "O 0.00 0.00 0.00; Si 0.36 -0.87 1.32; Si -1.40 0.85 -0.58; O -0.81 0.62 -2.18; O -0.85 2.29 0.00; O -2.43 0.03 0.55; O 1.29 0.17 2.16; O 1.20 -2.17 0.83; In 1.12 2.16 0.98; O -0.86 -1.31 2.30; In 0.73 -0.52 -2.70; O 0.47 -2.37 -1.81; O 2.55 -0.24 -1.71; O 2.63 2.18 -0.55; In 2.89 -1.91 -0.44", "imaginary_wavenumber_cm⁻¹": 74}, "end": {"metals_about_the_emptied_site": "In2Si"}, "end_over_the_start_eV": {"r²SCAN": 0.29, "HSE06": 0.19, "DD-PBE0": 0.16, "HISS": 0.0, "HSE06, relaxed": 0.17}, "barrier_eV": {"r²SCAN": 1.46, "HSE06": 1.28, "DD-PBE0": 1.26, "HISS": 1.15, "HSE06, relaxed": 1.3}, "barrier's_range_across_methods": {"eV": 0.3, "percent_of_their_mean": 23}, "zero-point_change_eV": 0.03, "rates": {"100 °C": {"prefactor_THz": 1.4, "log10_of_the_rate_per_second": {"r²SCAN": -7.5, "HSE06": -5.2, "DD-PBE0": -4.9, "HISS": -3.4, "HSE06, relaxed": -5.4}, "range_in_decades": 4.1}, "250 °C": {"prefactor_THz": 1.7, "log10_of_the_rate_per_second": {"r²SCAN": -1.8, "HSE06": -0.1, "DD-PBE0": 0.1, "HISS": 1.1, "HSE06, relaxed": -0.3}, "range_in_decades": 2.9}, "400 °C": {"prefactor_THz": 1.9, "log10_of_the_rate_per_second": {"r²SCAN": 1.4, "HSE06": 2.7, "DD-PBE0": 2.8, "HISS": 3.6, "HSE06, relaxed": 2.5}, "range_in_decades": 2.3}}}]}], "note_on_the_runs": "A run of rough relaxations has up to four, with the time of all and the steps of the longest.", "run_times": ["rough r²SCAN relaxations of a search, in our DFT code, 8 runs (154 atoms): 147 to 938 s each on 4 vCPUs (AMD EPYC, Intel Xeon).", "rough r²SCAN bands, with their saddles and descents, in our DFT code, 33 runs (154 atoms): 159 to 4,361 s each on 4 vCPUs (AMD EPYC, Intel Xeon).", "r²SCAN saddle search and single point, in our DFT code, 3 runs (154 atoms): 204 to 340 s each on 8 vCPUs (AMD EPYC, Intel Xeon).", "single points in HSE06, DD-PBE0, HISS, with the search for lower states, in our DFT code, 6 runs (154 atoms): 34 to 36 s each on one H100.", "HSE06 saddle search and single point, in our DFT code, 3 runs (154 atoms): 25 to 29 s each on one H100.", "r²SCAN relaxation and single point, in our DFT code, 4 runs (154 atoms): 218 to 411 s each on 8 vCPUs (AMD EPYC, Intel Xeon).", "HSE06 relaxation and single point, in our DFT code, 3 runs (154 atoms): 20 s each on one H100.", "the whole cell's rough r²SCAN force constants, by finite differences, in our DFT code, 4 runs (154 atoms): 129 to 139 s each on one H100."]}